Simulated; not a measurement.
{"material": "P2₁/m HfSe₃(001) on P-4m2 Ga₂AsP(001) [zincblende (100)]", "family": "junctions of semiconductors and insulators", "design": {"substrate": "Ga2AsP", "film": "HfSe3", "fit": 1}, "method": "One abrupt interface between two stoichiometric slabs in vacuum, at 0 K, with the film strained to the substrate. Indices are on the axes of each space group's standard setting. Each crystal was relaxed beforehand in r²SCAN+rVV10 in VASP. The learned potential PET-MAD ranked its faces and endings, and with D3 chose the arrangement, and but for magnetic metals and some other magnets set the film's thinning and inner displacements and each slab's far face, which DFT holds as they are. r²SCAN+rVV10 in our DFT code (PAW, 480 eV, dipole correction) relaxed up to 6 Å on each side of the interface, and the same atoms of each slab alone, for up to three pairs of endings. The values are those of the pair with the highest work of separation less the cost of its two cuts, which is the potential's less what the bare slabs gain in DFT. Band edges are those of the unstrained bulk crystals in HSE06, plus any spin–orbit shift from r²SCAN in VASP, lined up by the atoms' potentials in each slab's middle, and followed to the interface along any field there.", "check_against_measurements": {"summary": "The valence offsets were compared with published measurements on 103 pairs, whatever face was measured, and the conduction offsets on 40, many of them derived from measured gaps. They were 0.91 and 0.93 eV off (root mean square). Half of the valence offsets were within 0.38 eV, but 19 missed by over 1 eV, and the worst by 3.9 eV. Sorted afterwards, those with a face that is said to be made neutral by a partly filled plane, or with a warning of a field, did no better than predicting no change, and those with a gap of over 6 eV were about 1.2 eV off. The work and the dipole are unchecked. About a fifth of the library was added after this comparison: most of its magnets, ordered alloys and semimetals, every crystal of over 24 atoms, and those with Pr, Nd or a noble gas.", "properties": {"valence offset": {"bar": "missed, with a mean error in a change of 0.92 eV, against a bar of 0.35 and 1.76 for predicting no change", "least_change_taken_as_resolved": "0.95 eV"}, "conduction offset": {"bar": "missed, with a mean error in a change of 0.70 eV, against a bar of 0.35 and 1.42 for predicting no change", "least_change_taken_as_resolved": "0.95 eV"}}}, "warnings": ["Under this face, Ga₂AsP's ordered cell has planes with unlike shares of As and P, where a random alloy's are alike. So its bare levels and the values belong to this ordering and ending, and needn't be the alloy's.", "Ga₂AsP is a small ordered cell, which stands for a crystal whose mixed atoms are usually disordered. Its gap and band edges may differ from a random one's by a few tenths of an eV.", "Nothing tests how far the two crystals would react in time, or whether this interface could be grown. Other faces, endings or oxygen contents can give very different values."], "caution": "Some of these results are doubtful; see the notes after them.", "substrate": {"formula": "Ga2AsP", "space_group": "P-4m2", "lattice_lengths_A": [3.912, 3.912, 5.561], "face": "(001)", "cells_in_the_ending": 2, "outer_planes_before_relaxing": "Ga, P₂ at 1.3 Å, Ga₂ at 2.7 Å", "on_the_relaxed_bare_face": "each element's outermost atom lies at a depth of 0.0 Å for Ga, 0.2 Å for P and 3.1 Å for As", "hse06_gap_eV": 1.76, "r2scan_rvv10_gap_without_spin_orbit_coupling_eV": 1.45, "spin_orbit_coupling_included": true, "bare_ionisation_energy_eV": 5.08, "bare_electron_affinity_eV": 3.32}, "film": {"formula": "HfSe3", "space_group": "P2_1/m", "lattice_lengths_A": [5.377, 3.723, 9.495], "face": "(001)", "cells_in_the_ending": 1, "outer_planes_before_relaxing": "Se₂, Hf at 1.6 Å, Se at 2.6 Å", "on_the_relaxed_bare_face": "each element's outermost atom lies at a depth of 0.0 Å for Se and 1.6 Å for Hf", "note": "The lattice lengths are the unstrained crystal's, and the bare levels the strained film's.", "hse06_gap_eV": 0.83, "r2scan_rvv10_gap_without_spin_orbit_coupling_eV": 0.45, "spin_orbit_coupling_included": true, "bare_ionisation_energy_eV": 5.6, "bare_electron_affinity_eV": 4.78}, "fit": "3 cells of HfSe₃(001) on 4 of Ga₂AsP(001), with [100] along [110], in 61.2 Å² and 136 atoms; the film is strained by +2.9% and −0.9% in the plane and +0.2% along its normal", "values": {"valence_offset_eV": -0.4, "conduction_offset_eV": -1.33, "work_of_separation_J_per_m2": 0.28, "shortest_distance_across_A": 2.56, "interface_dipole_eV": 0.12, "alignment": "staggered (type II), with the lower conduction edge in HfSe₃ and the higher valence edge in Ga₂AsP"}, "standard_errors": {"valence_offset_eV": 0.06, "conduction_offset_eV": 0.06, "interface_dipole_eV": 0.14, "shortest_distance_across_A": 0.02}, "definitions": {"valence_offset_eV": "The film's valence edge less the substrate's.", "conduction_offset_eV": "The film's conduction edge less the substrate's.", "work_of_separation_J_per_m2": "The energy to part the interface into two relaxed slabs, with the film still strained.", "shortest_distance_across_A": "The shortest distance between an atom of the substrate and one of the film.", "interface_dipole_eV": "How far joining raises the film's levels against the substrate's, from where a common vacuum level puts them.", "standard_errors": "Rough allowances for tied endings, a field in a slab, charge in r²SCAN's bands or a semimetal's gap on the k-mesh. They aren't statistical, and leave out the method's own error."}, "search": ["the learned potential PET-MAD, with D3's dispersion, relaxed 32 placings of 2 pairs of endings, and has a work of separation of 0.34 J/m² for this one", "Ga₂AsP(001) is made neutral by a partly filled outer plane, and ends, before relaxing and in 2 cells of its face, in Ga, P₂ at 1.3 Å, Ga₂ at 2.7 Å", "HfSe₃ ends, before relaxing and in one cell of its face, in Se₂, Hf at 1.6 Å, Se at 2.6 Å", "Ga₂AsP's indices are on its ordered cell's axes, and its (001) is the (100) face of its parent zincblende"], "other_endings": ["in the same DFT with Ga₂AsP ending in Ga, As₂ at 1.4 Å, Ga₂ at 2.9 Å, which ranks 0.00 J/m² behind: valence offset −0.27 eV, conduction offset −1.20 eV, dipole +0.40 eV and work of separation 0.28 J/m², with a bare ionisation energy of 4.94 eV for Ga₂AsP and Se–Ga nearest across (its joined cell's furthest atom, of Ga, moved 0.58 Å; less sure, for next to no gap in the joined cell)", "another pair of endings ties with the first, in this ranking or in the potential's alone, so its values could have come first"], "bonding": "shortest distance across 2.56 Å (Se–Ga, the film's atom first); contacts within 1.17 times their covalent radii and 0.7 Å of both atoms' shortest: Se–Ga 3.3 per nm² at 2.56–2.76 Å", "structure": {"cell_A": [[3.912, 3.912, 0.0], [-7.824, 7.824, 0.0], [0.0, 0.0, 61.44]], "symbols": "Ga As As Ga Ga P P Ga Ga As As Ga Ga P P Ga Ga As As Ga Ga P P Ga Ga As As Ga Ga P P Ga Ga As As Ga Ga P P Ga Ga As As Ga Ga P P Ga Ga As As Ga Ga P P Ga Ga As As Ga Ga P P Ga Se Se Hf Se Se Hf Se Se Se Se Hf Se Se Hf Se Se Se Se Hf Se Se Hf Se Se Se Se Hf Se Se Hf Se Se Se Se Hf Se Se Hf Se Se Se Se Hf Se Se Hf Se Se Se Se Hf Se Se Hf Se Se Se Se Hf Se Se Hf Se Se Se Se Hf Se Se Hf Se Se", "substrate_atoms": 64, "positions_from_the_learned_potential_A": [[-1.96, 3.92, 6.74], [3.59, 3.92, 6.86], [0.32, 3.92, 6.86], [0.0, 5.87, 8.39], [-0.0, 1.96, 8.38], [-5.87, 9.77, 9.76], [-1.95, 1.96, 9.76], [1.96, 3.91, 11.09], [-1.96, 3.91, 11.09], [0.0, 0.0, 12.53], [0.0, 3.91, 12.53], [0.0, 5.87, 13.97], [0.0, 1.96, 13.97], [1.96, 1.96, 15.31], [1.96, 5.87, 15.31], [1.96, 3.91, 16.65], [-1.96, 3.91, 16.65], [0.0, 0.0, 18.09], [0.0, 3.91, 18.09], [0.0, 5.87, 19.53], [0.0, 1.96, 19.53], [1.96, 1.96, 20.87], [1.96, 5.87, 20.87], [1.93, 3.92, 22.24], [-1.95, 3.91, 22.25], [-0.0, 0.01, 23.6], [-0.01, 3.93, 23.69], [0.0, 5.87, 25.22], [0.01, 1.93, 25.11], [-5.83, 9.49, 26.4], [-1.9, 2.05, 26.54], [2.12, 3.78, 27.16], [-5.87, 7.83, 6.74], [-0.32, 7.83, 6.86], [-3.59, 7.83, 6.86], [-3.91, 9.78, 8.39], [-3.91, 5.87, 8.38], [-1.96, 5.86, 9.76], [-5.87, 5.88, 9.76], [-1.96, 7.82, 11.09], [-5.87, 7.82, 11.09], [-3.91, 3.91, 12.53], [-3.91, 7.82, 12.53], [-3.91, 9.78, 13.97], [-3.91, 5.87, 13.97], [-1.96, 5.87, 15.31], [-1.96, 9.78, 15.31], [-1.96, 7.82, 16.65], [-5.87, 7.82, 16.65], [-3.91, 3.91, 18.09], [-3.91, 7.82, 18.09], [-3.91, 9.78, 19.53], [-3.91, 5.87, 19.53], [-1.96, 5.87, 20.87], [-1.96, 9.78, 20.87], [-1.92, 7.82, 22.24], [-5.86, 7.82, 22.21], [-3.89, 3.89, 23.69], [-3.9, 7.8, 23.6], [-3.91, 9.77, 25.02], [-3.91, 5.88, 25.12], [-1.99, 5.76, 26.57], [-5.9, 6.14, 26.39], [-2.11, 7.95, 27.19], [1.55, 4.79, 54.7], [-0.71, 2.56, 54.67], [-2.84, 3.02, 53.06], [-0.88, 4.98, 52.11], [-1.53, 1.72, 51.09], [0.42, 3.67, 50.15], [-1.68, 4.1, 48.53], [-0.1, 5.84, 48.5], [-1.44, 1.75, 45.26], [0.17, 3.49, 45.23], [-1.95, 3.91, 43.62], [0.02, 5.87, 42.68], [-0.64, 2.61, 41.65], [1.32, 4.57, 40.71], [-0.79, 4.99, 39.1], [0.8, 6.74, 39.06], [-0.54, 2.65, 35.82], [1.06, 4.38, 35.79], [-1.05, 4.81, 34.18], [0.91, 6.77, 33.24], [0.26, 3.52, 32.23], [2.24, 5.48, 31.26], [0.11, 5.97, 29.63], [-2.15, 3.73, 29.71], [-1.06, 7.4, 54.7], [-3.31, 5.17, 54.67], [-5.45, 5.63, 53.06], [-3.48, 7.59, 52.11], [-4.14, 4.33, 51.09], [-2.18, 6.28, 50.15], [-4.29, 6.7, 48.53], [-2.71, 8.45, 48.5], [-4.04, 4.36, 45.26], [-2.44, 6.09, 45.23], [-4.55, 6.52, 43.62], [-2.59, 8.48, 42.68], [-3.25, 5.22, 41.65], [-1.29, 7.18, 40.71], [-3.4, 7.6, 39.1], [-1.81, 9.34, 39.06], [-3.15, 5.25, 35.82], [-1.55, 6.99, 35.79], [-3.66, 7.42, 34.18], [-1.73, 9.39, 33.21], [-2.34, 6.1, 32.24], [-0.41, 8.08, 31.26], [-2.71, 8.3, 29.67], [-4.71, 6.33, 29.7], [-3.66, 10.01, 54.7], [-5.92, 7.77, 54.67], [-0.23, 0.41, 53.06], [1.73, 2.37, 52.11], [-6.75, 6.93, 51.09], [-4.79, 8.89, 50.15], [0.92, 1.49, 48.53], [2.51, 3.23, 48.5], [-6.65, 6.97, 45.26], [-5.05, 8.7, 45.23], [0.66, 1.3, 43.62], [2.62, 3.26, 42.68], [-5.86, 7.83, 41.65], [-3.9, 9.78, 40.71], [1.82, 2.38, 39.1], [3.41, 4.13, 39.06], [-5.76, 7.86, 35.82], [-4.16, 9.6, 35.79], [1.56, 2.2, 34.18], [3.54, 4.14, 33.21], [-4.96, 8.72, 32.21], [-3.0, 10.69, 31.15], [2.48, 3.23, 29.67], [0.51, 1.18, 29.69]], "relaxed_positions_A": [[-1.96, 3.92, 6.74], [3.59, 3.92, 6.86], [0.32, 3.92, 6.86], [0.0, 5.87, 8.39], [-0.0, 1.96, 8.38], [-5.87, 9.77, 9.76], [-1.95, 1.96, 9.76], [1.96, 3.91, 11.09], [-1.96, 3.91, 11.09], [0.0, 0.0, 12.53], [0.0, 3.91, 12.53], [0.0, 5.87, 13.97], [0.0, 1.96, 13.97], [1.96, 1.96, 15.31], [1.96, 5.87, 15.31], [1.96, 3.91, 16.65], [-1.96, 3.91, 16.65], [0.0, 0.0, 18.09], [0.0, 3.91, 18.09], [0.0, 5.87, 19.53], [0.0, 1.96, 19.53], [1.96, 1.96, 20.87], [1.96, 5.87, 20.87], [1.92, 3.92, 22.22], [-1.97, 3.91, 22.24], [-0.02, -0.0, 23.6], [-0.02, 3.95, 23.68], [-0.04, 5.9, 25.21], [-0.01, 1.93, 25.07], [-5.88, 9.49, 26.41], [-1.92, 2.11, 26.52], [2.03, 3.83, 26.96], [-5.87, 7.83, 6.74], [-0.32, 7.83, 6.86], [-3.59, 7.83, 6.86], [-3.91, 9.78, 8.39], [-3.91, 5.87, 8.38], [-1.96, 5.86, 9.76], [-5.87, 5.88, 9.76], [-1.96, 7.82, 11.09], [-5.87, 7.82, 11.09], [-3.91, 3.91, 12.53], [-3.91, 7.82, 12.53], [-3.91, 9.78, 13.97], [-3.91, 5.87, 13.97], [-1.96, 5.87, 15.31], [-1.96, 9.78, 15.31], [-1.96, 7.82, 16.65], [-5.87, 7.82, 16.65], [-3.91, 3.91, 18.09], [-3.91, 7.82, 18.09], [-3.91, 9.78, 19.53], [-3.91, 5.87, 19.53], [-1.96, 5.87, 20.87], [-1.96, 9.78, 20.87], [-1.94, 7.83, 22.22], [-5.87, 7.82, 22.21], [-3.91, 3.92, 23.69], [-3.91, 7.81, 23.61], [-3.92, 9.77, 25.05], [-3.91, 5.9, 25.15], [-2.0, 5.79, 26.59], [-5.91, 6.13, 26.43], [-2.12, 7.96, 27.3], [1.57, 4.76, 54.76], [-0.68, 2.53, 54.74], [-2.82, 2.99, 53.13], [-0.85, 4.95, 52.18], [-1.51, 1.69, 51.16], [0.45, 3.64, 50.22], [-1.66, 4.07, 48.6], [-0.08, 5.81, 48.57], [-1.41, 1.72, 45.33], [0.19, 3.46, 45.3], [-1.92, 3.88, 43.68], [0.04, 5.84, 42.74], [-0.62, 2.58, 41.71], [1.34, 4.54, 40.78], [-0.77, 4.96, 39.16], [0.82, 6.71, 39.13], [-0.52, 2.62, 35.89], [1.08, 4.35, 35.86], [-1.03, 4.78, 34.24], [0.91, 6.76, 33.32], [0.28, 3.48, 32.28], [2.22, 5.46, 31.38], [0.11, 5.92, 29.7], [-2.12, 3.67, 29.77], [-1.03, 7.37, 54.76], [-3.29, 5.14, 54.74], [-5.43, 5.6, 53.13], [-3.46, 7.56, 52.18], [-4.12, 4.3, 51.16], [-2.16, 6.25, 50.22], [-4.27, 6.67, 48.6], [-2.68, 8.42, 48.57], [-4.02, 4.33, 45.33], [-2.42, 6.06, 45.3], [-4.53, 6.49, 43.68], [-2.57, 8.45, 42.74], [-3.23, 5.19, 41.71], [-1.27, 7.15, 40.78], [-3.37, 7.57, 39.16], [-1.79, 9.32, 39.13], [-3.13, 5.23, 35.89], [-1.53, 6.96, 35.86], [-3.64, 7.39, 34.24], [-1.69, 9.34, 33.3], [-2.33, 6.07, 32.3], [-0.4, 8.04, 31.3], [-2.71, 8.28, 29.77], [-4.69, 6.31, 29.77], [-3.64, 9.98, 54.76], [-5.9, 7.75, 54.74], [-0.21, 0.38, 53.13], [1.75, 2.34, 52.18], [-6.73, 6.91, 51.16], [-4.77, 8.86, 50.22], [0.95, 1.46, 48.6], [2.53, 3.2, 48.57], [-6.63, 6.94, 45.33], [-5.03, 8.67, 45.3], [0.68, 1.27, 43.68], [2.65, 3.24, 42.74], [-5.83, 7.8, 41.71], [-3.87, 9.76, 40.78], [1.84, 2.35, 39.16], [3.43, 4.1, 39.13], [-5.74, 7.83, 35.89], [-4.13, 9.57, 35.86], [1.58, 2.17, 34.24], [3.55, 4.1, 33.28], [-4.95, 8.7, 32.27], [-2.95, 10.6, 31.28], [2.71, 3.38, 29.6], [0.5, 1.1, 29.82]], "largest_force_eV_per_A": 0.066}, "notes_on_the_results": {"warnings": ["Ga₂AsP's bare levels, and so the dipole, are those of its partly filled plane, and may be far from a real surface's. So may the line-up, where the crystals hardly bond.", "The joined cell has next to no gap in r²SCAN, so the offsets depend on how the states there are filled."]}, "run_times": ["structure search with the learned potential PET-MAD and D3 (136 atoms): 273 s on 16 vCPUs (AMD EPYC).", "r²SCAN+rVV10 potentials and edges of a bulk crystal in our DFT code, 2 runs (4 to 8 atoms): 6 to 7 s each on 16 vCPUs (AMD EPYC, Intel Xeon).", "HSE06 band edges of a bulk crystal in our DFT code, 2 runs (4 to 8 atoms): 6 to 15 s each on 16 vCPUs (AMD EPYC).", "r²SCAN+rVV10 relaxation of a slab in our DFT code, 5 runs (64 to 136 atoms): 55 to 1,195 s each on 16 vCPUs (AMD EPYC, Intel Xeon).", "r²SCAN+rVV10 single point of a slab in our DFT code, 5 runs (64 to 136 atoms): 32 to 367 s each on 16 vCPUs (AMD EPYC, Intel Xeon)."]}